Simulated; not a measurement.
{"material": "Fm-3m PbSe(111) on Pmn2₁ Cu₂HgSiS₄(010)", "family": "junctions of semiconductors and insulators", "design": {"substrate": "Cu2HgSiS4", "film": "PbSe", "fit": 1}, "method": "One abrupt interface between two stoichiometric slabs in vacuum, at 0 K, with the film strained to the substrate. Indices are on the axes of each space group's standard setting. Each crystal was relaxed beforehand in r²SCAN+rVV10 in VASP. The learned potential PET-MAD ranked its faces and endings, and with D3 chose the arrangement, and but for magnetic metals and some other magnets set the film's thinning and inner displacements and each slab's far face, which DFT holds as they are. r²SCAN+rVV10 in our DFT code (PAW, 480 eV, dipole correction) relaxed up to 6 Å on each side of the interface, and the same atoms of each slab alone, for up to three pairs of endings. The values are those of the pair with the highest work of separation less the cost of its two cuts, which is the potential's less what the bare slabs gain in DFT. Band edges are those of the unstrained bulk crystals in HSE06, plus any spin–orbit shift, lined up by the atoms' potentials in each slab's middle, and followed to the interface along any field there. The spin–orbit shifts of PbSe are HSE06's own, on that build. They're how far the whole zone's edges move, against the mean potential, when the coupling is turned on. The spin–orbit shifts of Cu₂HgSiS₄ are from r²SCAN in VASP.", "check_against_measurements": {"summary": "The valence offsets were compared with published measurements on 103 pairs, whatever face was measured, and the conduction offsets on 40, many of them derived from measured gaps. They were 0.91 and 0.93 eV off (root mean square). Half of the valence offsets were within 0.38 eV, but 19 missed by over 1 eV, and the worst by 3.9 eV. Sorted afterwards, those with a face that is said to be made neutral by a partly filled plane, or with a warning of a field, did no better than predicting no change, and those with a gap of over 6 eV were about 1.2 eV off. The work and the dipole are unchecked. About a fifth of the library was added after this comparison: most of its magnets, ordered alloys and semimetals, every crystal of over 24 atoms, and those with Pr, Nd or a noble gas.", "properties": {"valence offset": {"bar": "missed, with a mean error in a change of 0.92 eV, against a bar of 0.35 and 1.76 for predicting no change", "least_change_taken_as_resolved": "0.95 eV"}, "conduction offset": {"bar": "missed, with a mean error in a change of 0.70 eV, against a bar of 0.35 and 1.42 for predicting no change", "least_change_taken_as_resolved": "0.95 eV"}}}, "known_limit": "Our DFT code often warns that a k-mesh, which is shifted off Γ, lacks the crystal's symmetry. For 107 bulk crystals with that warning, the HSE06 gaps were within 0.1 eV of VASP's. Its effect on the slabs is untested.", "warnings": ["Nothing tests how far the two crystals would react in time, or whether this interface could be grown. Other faces, endings or oxygen contents can give very different values."], "caution": "Some of these results are doubtful; see the notes after them.", "substrate": {"formula": "Cu2HgSiS4", "space_group": "Pmn2_1", "lattice_lengths_A": [7.58, 6.42, 6.249], "face": "(010)", "cells_in_the_ending": 1, "outer_planes_before_relaxing": "Cu₂S₂, SiS at 0.9 Å, HgS at 1.2 Å", "on_the_relaxed_bare_face": "each element's outermost atom lies at a depth of 0.0 Å for S, 0.8 Å for Cu, 1.0 Å for Si and 1.2 Å for Hg", "hse06_gap_eV": 1.64, "r2scan_rvv10_gap_without_spin_orbit_coupling_eV": 0.74, "spin_orbit_coupling_included": true, "bare_ionisation_energy_eV": 5.91, "bare_electron_affinity_eV": 4.27}, "film": {"formula": "PbSe", "space_group": "Fm-3m", "lattice_lengths_A": [6.145, 6.145, 6.145], "face": "(111)", "cells_in_the_ending": 2, "outer_planes_before_relaxing": "Pb, Se₂ at 1.8 Å", "on_the_relaxed_bare_face": "each element's outermost atom lies at a depth of 0.0 Å for Pb and 1.3 Å for Se", "note": "The lattice lengths are the unstrained crystal's, and the bare levels the strained film's.", "hse06_gap_eV": 0.15, "r2scan_rvv10_gap_without_spin_orbit_coupling_eV": 0.57, "spin_orbit_coupling_included": true, "bare_ionisation_energy_eV": 4.05, "bare_electron_affinity_eV": 3.9}, "fit": "6 cells of PbSe(111) on 2 of Cu₂HgSiS₄(010), with [11-2] along [100], in 94.7 Å² and 212 atoms; the film is strained by +0.7% and −4.1% in the plane and +2.4% along its normal", "values": {"valence_offset_eV": 1.59, "conduction_offset_eV": 0.1, "work_of_separation_J_per_m2": 0.26, "shortest_distance_across_A": 3.23, "interface_dipole_eV": -0.27, "alignment": "between types I and II, as the two conduction edges are nearly level"}, "standard_errors": {"valence_offset_eV": 0.2, "conduction_offset_eV": 0.2, "interface_dipole_eV": 0.2}, "definitions": {"valence_offset_eV": "The film's valence edge less the substrate's.", "conduction_offset_eV": "The film's conduction edge less the substrate's.", "work_of_separation_J_per_m2": "The energy to part the interface into two relaxed slabs, with the film still strained.", "shortest_distance_across_A": "The shortest distance between an atom of the substrate and one of the film.", "interface_dipole_eV": "How far joining raises the film's levels against the substrate's, from where a common vacuum level puts them.", "standard_errors": "Rough allowances for tied endings, a field in a slab, charge in r²SCAN's bands or a semimetal's gap on the k-mesh. They aren't statistical, and leave out the method's own error."}, "search": ["the learned potential PET-MAD, with D3's dispersion, relaxed 32 placings, and has a work of separation of 0.35 J/m² for this one", "Cu₂HgSiS₄ ends, before relaxing and in one cell of its face, in Cu₂S₂, SiS at 0.9 Å, HgS at 1.2 Å", "PbSe(111) is made neutral by a partly filled outer plane, and ends, before relaxing and in 2 cells of its face, in Pb, Se₂ at 1.8 Å"], "other_endings": [], "bonding": "shortest distance across 3.23 Å (Pb–S, the film's atom first); contacts within 1.17 times their covalent radii and 0.7 Å of both atoms' shortest: none", "structure": {"cell_A": [[0.0, 7.58, 0.0], [-12.498, 0.0, 0.0], [0.0, 0.0, 64.0]], "symbols": "S S Cu Cu S Si Hg S S Hg Si S Cu Cu S S S S Cu Cu S Si Hg S S Hg Si S Cu Cu S S S S Cu Cu S Si Hg S S Hg Si S Cu Cu S S S S Cu Cu S Si Hg S S Hg Si S Cu Cu S S S S Cu Cu S Si Hg S S Hg Si S Cu Cu S S S S Cu Cu S Si Hg S S Hg Si S Cu Cu S S S S Cu Cu S Si Hg S S Hg Si S Cu Cu S S S S Cu Cu S Si Hg S S Hg Si S Cu Cu S S Pb Se Se Pb Pb Se Se Pb Pb Se Se Pb Pb Se Se Pb Pb Se Se Pb Pb Se Se Pb Pb Se Se Pb Pb Se Se Pb Pb Se Se Pb Pb Se Se Pb Pb Se Se Pb Pb Se Se Pb Pb Se Se Pb Pb Se Se Pb Pb Se Se Pb Pb Se Se Pb Pb Se Se Pb Pb Se Se Pb Pb Se Se Pb Pb Se Se Pb Pb Se Se Pb", "substrate_atoms": 128, "positions_from_the_learned_potential_A": [[-0.88, 1.7, 6.62], [-0.89, 5.9, 6.61], [-2.95, 1.82, 7.39], [-2.96, 5.77, 7.38], [-4.21, 0.01, 7.25], [-0.08, 0.01, 7.62], [-6.31, 3.81, 7.8], [-3.75, 3.79, 8.02], [-0.52, 0.0, 9.75], [-3.07, 0.0, 9.71], [-3.15, 3.8, 10.07], [-1.02, 3.79, 10.23], [-6.25, 1.87, 10.93], [-6.24, 5.71, 10.93], [-3.97, 2.07, 11.04], [-3.97, 5.52, 11.04], [-0.85, 1.69, 13.07], [-0.85, 5.89, 13.07], [-3.12, 1.91, 13.16], [-3.12, 5.67, 13.16], [-4.14, 0.0, 13.89], [-0.02, 0.0, 14.09], [-6.21, 3.79, 14.28], [-3.67, 3.79, 14.34], [-0.55, 0.0, 16.17], [-3.08, 0.0, 16.24], [-3.15, 3.79, 16.43], [-1.02, 3.79, 16.62], [-6.24, 1.88, 17.35], [-6.24, 5.7, 17.35], [-3.97, 2.1, 17.45], [-3.97, 5.48, 17.45], [-0.85, 1.69, 19.49], [-0.85, 5.89, 19.49], [-3.12, 1.91, 19.58], [-3.12, 5.67, 19.58], [-4.14, 0.0, 20.31], [-0.02, 0.0, 20.51], [-6.21, 3.79, 20.7], [-3.67, 3.79, 20.76], [-0.55, 0.0, 22.59], [-3.08, 0.0, 22.66], [-3.15, 3.79, 22.85], [-1.02, 3.79, 23.04], [-6.24, 1.88, 23.77], [-6.24, 5.7, 23.77], [-3.97, 2.1, 23.87], [-3.97, 5.48, 23.87], [-0.83, 1.75, 25.92], [-0.84, 5.84, 25.92], [-3.1, 1.9, 25.99], [-3.11, 5.63, 25.99], [-4.16, 7.56, 26.63], [-0.03, 0.01, 26.85], [-6.16, 3.79, 27.28], [-3.59, 3.76, 27.21], [-0.6, 0.03, 28.93], [-3.15, 0.12, 28.95], [-3.18, 3.81, 29.32], [-1.1, 3.83, 29.86], [-6.08, 1.99, 29.58], [-6.17, 5.6, 29.54], [-4.0, 2.12, 30.32], [-4.04, 5.56, 30.17], [-7.13, 1.7, 6.62], [-7.13, 5.9, 6.61], [-9.2, 1.82, 7.39], [-9.2, 5.77, 7.38], [-10.46, 0.01, 7.25], [-6.33, 0.01, 7.62], [-0.06, 3.81, 7.8], [-10.0, 3.79, 8.02], [-6.77, 0.0, 9.75], [-9.32, 0.0, 9.71], [-9.4, 3.8, 10.07], [-7.27, 3.79, 10.23], [-12.5, 1.87, 10.93], [-12.49, 5.71, 10.93], [-10.22, 2.07, 11.04], [-10.22, 5.52, 11.04], [-7.1, 1.69, 13.07], [-7.1, 5.89, 13.07], [-9.37, 1.91, 13.16], [-9.37, 5.67, 13.16], [-10.39, 0.0, 13.89], [-6.27, 0.0, 14.09], [-12.46, 3.79, 14.28], [-9.92, 3.79, 14.34], [-6.8, 0.0, 16.17], [-9.33, 0.0, 16.24], [-9.4, 3.79, 16.43], [-7.27, 3.79, 16.62], [-12.49, 1.88, 17.35], [-12.49, 5.7, 17.35], [-10.22, 2.1, 17.45], [-10.22, 5.48, 17.45], [-7.1, 1.69, 19.49], [-7.1, 5.89, 19.49], [-9.37, 1.91, 19.58], [-9.37, 5.67, 19.58], [-10.39, 0.0, 20.31], [-6.27, 0.0, 20.51], [-12.46, 3.79, 20.7], [-9.92, 3.79, 20.76], [-6.8, 0.0, 22.59], [-9.33, 0.0, 22.66], [-9.4, 3.79, 22.85], [-7.27, 3.79, 23.04], [-12.49, 1.88, 23.77], [-12.49, 5.7, 23.77], [-10.22, 2.1, 23.87], [-10.22, 5.48, 23.87], [-7.09, 1.75, 25.9], [-7.09, 5.83, 25.91], [-9.36, 1.91, 26.0], [-9.36, 5.62, 25.99], [-10.4, 7.56, 26.66], [-6.29, 0.0, 26.83], [-12.43, 3.8, 27.31], [-9.86, 3.77, 27.22], [-6.87, 0.03, 28.9], [-9.43, 0.18, 29.0], [-9.43, 3.82, 29.34], [-7.34, 3.78, 29.82], [-12.36, 2.03, 29.6], [-12.34, 5.62, 29.6], [-10.27, 2.15, 30.36], [-10.2, 5.58, 30.25], [-1.31, 6.63, 57.39], [-1.32, 1.31, 55.8], [-3.4, 5.29, 56.0], [-1.31, 3.87, 53.99], [-3.4, 0.12, 54.12], [-1.32, 6.29, 52.17], [-3.4, 2.62, 52.28], [-1.32, 1.22, 50.4], [-3.4, 5.01, 50.4], [-1.32, 3.75, 48.59], [-3.4, 7.54, 48.59], [-1.32, 6.28, 46.77], [-3.4, 2.49, 46.77], [-1.32, 1.22, 44.96], [-3.4, 5.01, 44.96], [-1.32, 3.75, 43.14], [-3.4, 7.54, 43.14], [-1.32, 6.28, 41.32], [-3.4, 2.49, 41.32], [-1.32, 1.22, 39.51], [-3.4, 5.01, 39.51], [-1.31, 3.61, 37.68], [-3.41, 7.53, 37.79], [-1.3, 6.13, 35.84], [-3.41, 2.41, 35.9], [-1.27, 1.07, 34.11], [-3.38, 4.92, 34.18], [-3.36, 7.28, 32.68], [-5.48, 6.63, 57.39], [-5.49, 1.31, 55.8], [-7.56, 5.29, 56.0], [-5.48, 3.87, 53.99], [-7.57, 0.12, 54.12], [-5.49, 6.29, 52.17], [-7.57, 2.62, 52.28], [-5.48, 1.22, 50.4], [-7.57, 5.01, 50.4], [-5.48, 3.75, 48.59], [-7.57, 7.54, 48.59], [-5.48, 6.28, 46.77], [-7.57, 2.49, 46.77], [-5.48, 1.22, 44.96], [-7.57, 5.01, 44.96], [-5.48, 3.75, 43.14], [-7.57, 7.54, 43.14], [-5.48, 6.28, 41.32], [-7.57, 2.49, 41.32], [-5.48, 1.22, 39.51], [-7.57, 5.01, 39.51], [-5.5, 3.63, 37.7], [-7.57, 7.54, 37.78], [-5.49, 6.12, 35.81], [-7.57, 2.38, 35.92], [-5.54, 0.99, 33.99], [-7.56, 4.9, 34.12], [-7.57, 7.16, 32.51], [-9.64, 6.63, 57.39], [-9.66, 1.31, 55.8], [-11.73, 5.29, 56.0], [-9.64, 3.87, 53.99], [-11.74, 0.12, 54.12], [-9.65, 6.29, 52.17], [-11.73, 2.62, 52.28], [-9.65, 1.22, 50.4], [-11.73, 5.01, 50.4], [-9.65, 3.75, 48.59], [-11.73, 7.54, 48.59], [-9.65, 6.28, 46.77], [-11.73, 2.49, 46.77], [-9.65, 1.22, 44.96], [-11.73, 5.01, 44.96], [-9.65, 3.75, 43.14], [-11.73, 7.54, 43.14], [-9.65, 6.28, 41.32], [-11.73, 2.49, 41.32], [-9.65, 1.22, 39.51], [-11.73, 5.01, 39.51], [-9.63, 3.64, 37.73], [-11.72, 7.54, 37.78], [-9.64, 6.11, 35.79], [-11.71, 2.4, 35.91], [-9.62, 0.94, 33.97], [-11.75, 4.93, 34.13], [-11.77, 7.26, 32.6]], "relaxed_positions_A": [[-0.88, 1.7, 6.62], [-0.89, 5.9, 6.61], [-2.95, 1.82, 7.39], [-2.96, 5.77, 7.38], [-4.21, 0.01, 7.25], [-0.08, 0.01, 7.62], [-6.31, 3.81, 7.8], [-3.75, 3.79, 8.02], [-0.52, 0.0, 9.75], [-3.07, 0.0, 9.71], [-3.15, 3.8, 10.07], [-1.02, 3.79, 10.23], [-6.25, 1.87, 10.93], [-6.24, 5.71, 10.93], [-3.97, 2.07, 11.04], [-3.97, 5.52, 11.04], [-0.85, 1.69, 13.07], [-0.85, 5.89, 13.07], [-3.12, 1.91, 13.16], [-3.12, 5.67, 13.16], [-4.14, 0.0, 13.89], [-0.02, 0.0, 14.09], [-6.21, 3.79, 14.28], [-3.67, 3.79, 14.34], [-0.55, 0.0, 16.17], [-3.08, 0.0, 16.24], [-3.15, 3.79, 16.43], [-1.02, 3.79, 16.62], [-6.24, 1.88, 17.35], [-6.24, 5.7, 17.35], [-3.97, 2.1, 17.45], [-3.97, 5.48, 17.45], [-0.85, 1.69, 19.49], [-0.85, 5.89, 19.49], [-3.12, 1.91, 19.58], [-3.12, 5.67, 19.58], [-4.14, 0.0, 20.31], [-0.02, 0.0, 20.51], [-6.21, 3.79, 20.7], [-3.67, 3.79, 20.76], [-0.55, 0.0, 22.59], [-3.08, 0.0, 22.66], [-3.15, 3.79, 22.85], [-1.02, 3.79, 23.04], [-6.24, 1.88, 23.77], [-6.24, 5.7, 23.77], [-3.97, 2.1, 23.87], [-3.97, 5.48, 23.87], [-0.83, 1.73, 25.91], [-0.84, 5.86, 25.91], [-3.1, 1.89, 26.0], [-3.11, 5.65, 26.01], [-4.16, 7.57, 26.68], [-0.02, 0.01, 26.88], [-6.22, 3.8, 27.26], [-3.65, 3.77, 27.16], [-0.63, 0.03, 28.95], [-3.2, 0.06, 29.07], [-3.21, 3.8, 29.27], [-1.08, 3.83, 29.7], [-6.08, 1.96, 29.66], [-6.17, 5.62, 29.62], [-3.98, 2.12, 30.33], [-4.04, 5.5, 30.21], [-7.13, 1.7, 6.62], [-7.13, 5.9, 6.61], [-9.2, 1.82, 7.39], [-9.2, 5.77, 7.38], [-10.46, 0.01, 7.25], [-6.33, 0.01, 7.62], [-0.06, 3.81, 7.8], [-10.0, 3.79, 8.02], [-6.77, 0.0, 9.75], [-9.32, 0.0, 9.71], [-9.4, 3.8, 10.07], [-7.27, 3.79, 10.23], [-12.5, 1.87, 10.93], [-12.49, 5.71, 10.93], [-10.22, 2.07, 11.04], [-10.22, 5.52, 11.04], [-7.1, 1.69, 13.07], [-7.1, 5.89, 13.07], [-9.37, 1.91, 13.16], [-9.37, 5.67, 13.16], [-10.39, 0.0, 13.89], [-6.27, 0.0, 14.09], [-12.46, 3.79, 14.28], [-9.92, 3.79, 14.34], [-6.8, 0.0, 16.17], [-9.33, 0.0, 16.24], [-9.4, 3.79, 16.43], [-7.27, 3.79, 16.62], [-12.49, 1.88, 17.35], [-12.49, 5.7, 17.35], [-10.22, 2.1, 17.45], [-10.22, 5.48, 17.45], [-7.1, 1.69, 19.49], [-7.1, 5.89, 19.49], [-9.37, 1.91, 19.58], [-9.37, 5.67, 19.58], [-10.39, 0.0, 20.31], [-6.27, 0.0, 20.51], [-12.46, 3.79, 20.7], [-9.92, 3.79, 20.76], [-6.8, 0.0, 22.59], [-9.33, 0.0, 22.66], [-9.4, 3.79, 22.85], [-7.27, 3.79, 23.04], [-12.49, 1.88, 23.77], [-12.49, 5.7, 23.77], [-10.22, 2.1, 23.87], [-10.22, 5.48, 23.87], [-7.09, 1.74, 25.9], [-7.1, 5.85, 25.9], [-9.37, 1.91, 26.01], [-9.37, 5.66, 26.01], [-10.39, 7.58, 26.73], [-6.29, 0.01, 26.86], [-12.47, 3.8, 27.26], [-9.91, 3.79, 27.2], [-6.89, 0.02, 28.92], [-9.47, 0.07, 29.16], [-9.45, 3.79, 29.31], [-7.33, 3.77, 29.71], [-12.36, 2.0, 29.66], [-12.34, 5.65, 29.69], [-10.26, 2.14, 30.37], [-10.21, 5.5, 30.32], [-1.3, 6.64, 57.39], [-1.32, 1.32, 55.81], [-3.39, 5.3, 56.0], [-1.31, 3.88, 53.99], [-3.4, 0.13, 54.12], [-1.31, 6.3, 52.17], [-3.39, 2.63, 52.28], [-1.31, 1.24, 50.41], [-3.39, 5.03, 50.41], [-1.31, 3.76, 48.59], [-3.39, 7.55, 48.59], [-1.31, 6.29, 46.77], [-3.39, 2.5, 46.77], [-1.31, 1.24, 44.96], [-3.39, 5.03, 44.96], [-1.31, 3.76, 43.14], [-3.39, 7.55, 43.14], [-1.31, 6.29, 41.33], [-3.39, 2.5, 41.33], [-1.31, 1.24, 39.51], [-3.39, 5.03, 39.51], [-1.3, 3.65, 37.66], [-3.41, 7.52, 37.75], [-1.3, 6.11, 35.86], [-3.41, 2.41, 35.98], [-1.28, 1.14, 34.14], [-3.38, 4.91, 34.16], [-3.34, 7.32, 32.79], [-5.47, 6.64, 57.39], [-5.48, 1.32, 55.81], [-7.56, 5.3, 56.0], [-5.47, 3.88, 53.99], [-7.56, 0.13, 54.12], [-5.48, 6.3, 52.17], [-7.56, 2.63, 52.28], [-5.48, 1.24, 50.41], [-7.56, 5.03, 50.41], [-5.48, 3.76, 48.59], [-7.56, 7.55, 48.59], [-5.48, 6.29, 46.77], [-7.56, 2.5, 46.77], [-5.48, 1.24, 44.96], [-7.56, 5.03, 44.96], [-5.48, 3.76, 43.14], [-7.56, 7.55, 43.14], [-5.48, 6.29, 41.33], [-7.56, 2.5, 41.33], [-5.48, 1.24, 39.51], [-7.56, 5.03, 39.51], [-5.5, 3.67, 37.67], [-7.57, 7.53, 37.73], [-5.5, 6.11, 35.82], [-7.57, 2.36, 35.99], [-5.53, 1.05, 33.99], [-7.55, 4.87, 34.08], [-7.55, 7.19, 32.6], [-9.64, 6.64, 57.39], [-9.65, 1.32, 55.81], [-11.72, 5.3, 56.0], [-9.64, 3.88, 53.99], [-11.73, 0.13, 54.12], [-9.65, 6.3, 52.17], [-11.72, 2.63, 52.28], [-9.64, 1.24, 50.41], [-11.73, 5.03, 50.41], [-9.64, 3.76, 48.59], [-11.73, 7.55, 48.59], [-9.64, 6.29, 46.77], [-11.73, 2.5, 46.77], [-9.64, 1.24, 44.96], [-11.73, 5.03, 44.96], [-9.64, 3.76, 43.14], [-11.73, 7.55, 43.14], [-9.64, 6.29, 41.33], [-11.73, 2.5, 41.33], [-9.64, 1.24, 39.51], [-11.73, 5.03, 39.51], [-9.63, 3.68, 37.7], [-11.71, 7.53, 37.74], [-9.64, 6.09, 35.78], [-11.7, 2.39, 35.99], [-9.63, 0.99, 33.96], [-11.75, 4.91, 34.1], [-11.8, 7.28, 32.69]], "largest_force_eV_per_A": 0.032}, "notes_on_the_results": {"warnings": ["PbSe's bare levels, and so the dipole, are those of its partly filled plane, and may be far from a real surface's. So may the line-up, where the crystals hardly bond.", "Spin–orbit coupling may close or invert PbSe's gap, so its edges may be out by a few tenths of an eV.", "In r²SCAN's narrower gaps the two crystals' bands overlap, so charge that passes between them may make the offsets too small.", "The comparison with measurements had no search of the whole zone, and took every spin–orbit shift from r²SCAN, so it doesn't test how the edges of PbSe are found here."]}, "run_times": ["structure search with the learned potential PET-MAD and D3 (212 atoms): 904 s on 16 vCPUs (AMD EPYC).", "r²SCAN+rVV10 potentials and edges of a bulk crystal in our DFT code, 2 runs (2 to 16 atoms): 4 to 8 s each on 16 vCPUs (AMD EPYC).", "HSE06 band edges of a bulk crystal in our DFT code, 2 runs (2 to 16 atoms): 6 to 9 s each on 16 vCPUs (AMD EPYC).", "r²SCAN+rVV10 relaxation of a slab in our DFT code, 3 runs (84 to 212 atoms): 92 to 1,261 s each on 16 vCPUs (AMD EPYC).", "r²SCAN+rVV10 single point of a slab in our DFT code (212 atoms): 460 s on 60 vCPUs (Intel Xeon).", "r²SCAN+rVV10 single point of a slab in our DFT code, 2 runs (84 to 128 atoms): 58 to 105 s each on 16 vCPUs (AMD EPYC).", "HSE06 band edges of Cu₂HgSiS₄, at listed points and over the zone, in our DFT code (16 atoms): 17 s on 16 vCPUs (AMD EPYC).", "HSE06 band edges of PbSe, at listed points and over the zone, in our DFT code (2 atoms): 9 s on 16 vCPUs (Intel Xeon).", "HSE06 band edges of PbSe over the zone, without and with spin–orbit coupling, each started from r²SCAN, in our DFT code (2 atoms): 41 s on 16 vCPUs (Intel Xeon)."]}